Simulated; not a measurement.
{"film": "amorphous In–Ga–Zn oxide (In:Ga:Zn = 2:1:2)", "defect": "one added F", "series": "Added F atoms in amorphous In–Ga–Zn oxide (In:Ga:Zn = 2:1:2), from site to site", "method": "Plane-wave PAW DFT in our DFT code, at the one k-point (¼, ¼, ¼) and at the film's own fixed lattice. r²SCAN found the structures, with the middle of a smooth cutoff at 330 eV in the searches and then at 540 eV. HSE06, DD-PBE0 and HISS are single points at those structures, at 510 eV. DD-PBE0 has 1/ε∞ = 0.265 of exact exchange, by the film's calculated ε∞, and HISS is a double range-separated hybrid. An even number of electrons was relaxed without spin, and then tested for a lower magnetic state in r²SCAN, but not in the hybrids. \"HSE06, relaxed\" is no single point, but has each structure converged again in HSE06. At each charge DFT relaxed starting structures about the site. Where a first round of those gave a form of the wanted sort, with an even number of electrons, a learned potential proposed more. The lowest form of that sort was taken, which needn't be the lowest in the cell. Where hops were searched, it then settled, step by step, into any lower minimum that it reaches with its charge kept, either over less than 0.2 eV or, if that minimum is no hop away, by a way no higher than its lowest hop. The film wasn't annealed about it. Only the ion F⁻ was searched, between the film's atoms or in the place of an O that it pushes out. The first starts lay within about 3.5 Å of the chosen O, and were followed wherever they relaxed to. A hop moves the defect by over 1.5 Å, or changes which anions are bonded to each other. It keeps its charge all the way, and in r²SCAN has a barrier back of at least 0.15 eV. Ways on which the charge leaves for a band weren't aimed at, and don't count. A move of under 2.5 Å counts only if the ion both loses a metal and gains one. Changing places with an O was hardly searched. A hop may only cross the void that it's in, and leaving that can take several times as much, so the lowest doesn't show how mobile it is. A hop's barrier is r²SCAN's highest saddle over the start, with no zero-point energy or correction for images. Where it has several, those within 0.1 eV of that one were tested too, and some lower ones, as where its prefactor is large. Its rate adds the waiting time over any of them that lengthens the wait by a quarter or more in some method. An untested one may still be the slowest. A rate is along that one way, and counts no time in any minimum but the start. A hop's end may fall further. A single hop may be undone, so these aren't the activation energies of diffusion. Climbing-image nudged elastic bands (NEBs) ran towards the likeliest neighbouring minima. A saddle was sought at each hump, and any that converged was relaxed down both sides, until saddles, or NEBs with no hump, joined the two ends, or a few rounds had run. The lowest hops found are given, with each sort of end in turn. Rates are from harmonic transition-state theory with quantum modes and no thermal expansion, times Skodje and Truhlar's tunnelling factor for a parabolic barrier. A prefactor is one saddle's rate divided by exp(−barrier/kT), so it includes the zero-point energy, which the barrier leaves out. Every method's rate has r²SCAN's prefactor, in which any other mode within 15 cm⁻¹ of zero counts as 15. The modes are the whole cell's, at the lower cutoff. Structures and charges are r²SCAN's. A way that was still unjoined after a few rounds of NEBs was dropped, unless those put it under every joined hop, in which case more were run. In, Ga and Zn count as bonded to O, F or N within 2.65, 2.35 and 2.5 Å, and to Cl within 0.35 more. Two anions are bonded within 2.1 Å, or 2.3 with Cl. A metal's count of O leaves out an added O₂. Its bond to O is broken or made if it passes that length by 0.15 Å on both sides.", "film's_making": "The film is modelled by 7 cubic, periodic and stoichiometric cells of 161 atoms, with no surface and no hydrogen of their own. A learned potential cooled each from a melt, at 10 K/ps from 1,900 to 700 K, at no pressure. 1 more of this film's cells was dropped for beginning to crystallise. r²SCAN relaxed the cells to zero pressure, though a cube keeps a shear stress of about 1 GPa, and aged them: it put a vacancy (neutral, and +2) or a proton at each O, or a hydride beside each metal atom, relaxed, undid that and relaxed again, and kept any form that was over 0.04 eV lower with no O–O or metal–metal bond. A wider search can still find lower ones. A sputtered or ALD film isn't made so, and its structure may differ.", "known_errors": "At 14 sites of seven such defects in two compositions, r²SCAN's search was repeated with about twice the starts and paths. Two, of F and Cl in an O's place, found lower starts and hadn't ended. Of the others' 14 lowest barriers, eight stayed within 0.05 eV, and six fell, by 3 to 23%, so a lower hop is often missed. Converged again in cells four times as large, in r²SCAN at the lower cutoff, 13 barriers moved by 0.06 eV (root mean square; 4% of their mean), and one of them by about 20%. Another, which moves 26 atoms, didn't converge there. At the same structures, 94 r²SCAN barriers, none of them O₂'s, differed in VASP by 0.05 eV (root mean square; 4% of their mean), and the oxide ion's by 9%. Against the RPA at the same structures, 131 barriers of F, Cl, N₂ and the oxide ion differed by 8% in r²SCAN, 4% in HSE06, 5% in DD-PBE0 and 14% in HISS (root mean squares, over their mean of 1.3 eV). These defects' prefactors weren't tested, and nor was the harmonic approximation.", "lab_check": "We know of no measured barrier or rate that is surely this defect's, so these values are unchecked.", "cell": {"atoms": "In28 Ga14 Zn28 O91", "side_Å": 12.74, "film's_density_g/cm³": 6.03}, "site": "cell 1, site 81, an O that was chosen at random, apart from its cell's others", "charges": [{"charge": "−1", "start": {"it_is": "a fluoride ion", "its_anions": [{"atom": "F", "its_metals_(and_how_many_O_each_has)": "Zn at 2.18 Å (4 O), In at 2.30 Å (5 O), In at 2.45 Å (5 O)", "Bader_charge_e": -0.82}]}, "search": "21 relaxations at neighbouring places, 26 NEBs and 20 saddles, some of which may be the same", "hops": [{"hop": "F moves to another place", "its_move_Å": 2.18, "its_metals": {"kept": "InZn", "lost": "In", "gained": "In"}, "saddles_on_the_way": 1, "film's_change": {"furthest_move": "F by 2.18 Å", "move_over_0.5_Å": "1 F and 5 O", "bonds_broken": "3 In–O and 1 Zn–O", "bonds_made": "4 In–O and 1 Ga–O"}, "saddle": {"its_unstable_mode_moves_most": "F", "its_anions": [{"atom": "F", "its_metals_(and_how_many_O_each_has)": "Zn at 2.17 Å (4 O), In at 2.24 Å (4 O), In at 2.25 Å (5 O)", "Bader_charge_e": -0.81}], "atoms_within_3.5_Å_of_the_moving_F_xyz": "F 0.00 0.00 0.00; Zn 0.18 1.91 1.01; In -1.44 0.62 -1.60; In 0.73 -1.32 1.67; O -0.96 2.31 -0.57; O 0.92 -2.46 -0.14; O 0.86 0.65 2.43; O -2.23 -1.26 -1.32; O -1.52 -1.45 2.01; Zn 2.58 -1.32 -0.69; O 1.55 2.80 -0.19; Zn -2.37 -2.16 0.39; O -0.40 0.25 -3.28; O 2.83 -1.21 1.40; O 3.24 0.56 -0.99", "imaginary_wavenumber_cm⁻¹": 78}, "end": {"it_is": "a fluoride ion", "its_anions": [{"atom": "F", "its_metals_(and_how_many_O_each_has)": "In at 2.15 Å (4 O), Zn at 2.17 Å (4 O), In at 2.25 Å (4 O)", "Bader_charge_e": -0.8}]}, "end_over_the_start_eV": {"r²SCAN": 0.38, "HSE06": 0.36, "DD-PBE0": 0.36, "HISS": 0.32, "HSE06, relaxed": 0.36}, "barrier_eV": {"r²SCAN": 0.89, "HSE06": 0.92, "DD-PBE0": 0.93, "HISS": 1.0, "HSE06, relaxed": 0.9}, "barrier's_range_across_methods": {"eV": 0.11, "percent_of_their_mean": 12}, "zero-point_change_eV": -0.02, "rates": {"100 °C": {"prefactor_THz": 150.0, "log10_of_the_rate_per_second": {"r²SCAN": 2.2, "HSE06": 1.8, "DD-PBE0": 1.7, "HISS": 0.7, "HSE06, relaxed": 2.0}, "range_in_decades": 1.5}, "250 °C": {"prefactor_THz": 150.0, "log10_of_the_rate_per_second": {"r²SCAN": 5.7, "HSE06": 5.3, "DD-PBE0": 5.3, "HISS": 4.6, "HSE06, relaxed": 5.5}, "range_in_decades": 1.1}, "400 °C": {"prefactor_THz": 150.0, "log10_of_the_rate_per_second": {"r²SCAN": 7.6, "HSE06": 7.3, "DD-PBE0": 7.2, "HISS": 6.7, "HSE06, relaxed": 7.4}, "range_in_decades": 0.8}}}, {"hop": "F moves to another place", "its_move_Å": 2.88, "its_metals": {"kept": "InZn", "lost": "In", "gained": "GaZn"}, "saddles_on_the_way": 1, "film's_change": {"furthest_move": "F by 2.88 Å", "move_over_0.5_Å": "1 F, 7 O and 3 Zn", "bonds_broken": "4 In–O and 6 Zn–O", "bonds_made": "3 In–O, 1 Ga–O and 2 Zn–O"}, "saddle": {"its_unstable_mode_moves_most": "F", "its_anions": [{"atom": "F", "its_metals_(and_how_many_O_each_has)": "Ga at 1.93 Å (4 O), In at 2.10 Å (4 O), Zn at 2.33 Å (4 O)", "Bader_charge_e": -0.8}], "atoms_within_3.5_Å_of_the_moving_F_xyz": "F 0.00 0.00 0.00; Ga 1.15 1.40 -0.67; In -1.40 -1.55 -0.19; Zn 0.22 0.01 2.32; O 1.64 1.21 1.25; O -0.25 1.60 -1.90; O -1.30 -1.09 1.84; O -0.44 -1.72 -2.03; O 2.26 0.46 -1.92; Zn -1.98 2.20 0.69; In 0.09 -0.15 -3.35; O -3.12 1.31 -0.43; O 3.21 -1.15 0.37", "imaginary_wavenumber_cm⁻¹": 112}, "end": {"it_is": "a fluoride ion", "its_anions": [{"atom": "F", "its_metals_(and_how_many_O_each_has)": "Zn at 1.99 Å (3 O), In at 2.25 Å (4 O), Ga at 2.30 Å (4 O), Zn at 2.38 Å (4 O)", "Bader_charge_e": -0.81}]}, "end_over_the_start_eV": {"r²SCAN": 0.38, "HSE06": 0.37, "DD-PBE0": 0.38, "HISS": 0.35, "HSE06, relaxed": 0.36}, "barrier_eV": {"r²SCAN": 0.98, "HSE06": 1.05, "DD-PBE0": 1.06, "HISS": 1.13, "HSE06, relaxed": 1.05}, "barrier's_range_across_methods": {"eV": 0.15, "percent_of_their_mean": 14}, "zero-point_change_eV": -0.03, "rates": {"100 °C": {"prefactor_THz": 120.0, "log10_of_the_rate_per_second": {"r²SCAN": 0.9, "HSE06": -0.1, "DD-PBE0": -0.2, "HISS": -1.1, "HSE06, relaxed": -0.1}, "range_in_decades": 2.0}, "250 °C": {"prefactor_THz": 120.0, "log10_of_the_rate_per_second": {"r²SCAN": 4.7, "HSE06": 4.0, "DD-PBE0": 3.9, "HISS": 3.2, "HSE06, relaxed": 3.9}, "range_in_decades": 1.4}, "400 °C": {"prefactor_THz": 110.0, "log10_of_the_rate_per_second": {"r²SCAN": 6.7, "HSE06": 6.2, "DD-PBE0": 6.1, "HISS": 5.6, "HSE06, relaxed": 6.2}, "range_in_decades": 1.1}}}], "barriers_of_the_other_hops_that_were_found,_in_r²SCAN_at_the_lower_cutoff_eV": [1.96]}], "note_on_the_runs": "A run of rough relaxations has up to four, with the time of all and the steps of the longest.", "run_times": ["rough r²SCAN relaxations of a search, in our DFT code, 6 runs (162 atoms): 383 to 1,759 s each on 4 vCPUs (Intel Xeon).", "rough r²SCAN bands, with their saddles and descents, in our DFT code, 26 runs (162 atoms): 156 to 6,137 s each on 4 vCPUs (AMD EPYC, Intel Xeon).", "r²SCAN saddle search and single point, in our DFT code, 2 runs (162 atoms): 352 to 675 s each on 8 vCPUs (Intel Xeon).", "single points in HSE06, DD-PBE0, HISS, with the search for lower states, in our DFT code, 4 runs (162 atoms): 40 to 53 s each on one H100.", "HSE06 saddle search and single point, in our DFT code, 2 runs (162 atoms): 34 to 37 s each on one H100.", "r²SCAN relaxation and single point, in our DFT code, 2 runs (162 atoms): 315 to 534 s each on 8 vCPUs (Intel Xeon).", "HSE06 relaxation and single point, in our DFT code, 2 runs (162 atoms): 22 to 29 s each on one H100.", "the whole cell's rough r²SCAN force constants, by finite differences, in our DFT code, 3 runs (162 atoms): 193 to 218 s each on one H100."]}